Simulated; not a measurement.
{"formula": "ScHf2Ir9", "space_group": "P4/mmm", "property": "Bader charges", "method": {"name": "r²SCAN, with Bader's analysis of the density", "program": "our DFT code", "known_error": "In our tests on over 100 crystals, our DFT code's and VASP's mean charges of an element differed by 0.01 e in the median, and by about 0.3 e at most, in perchlorates, where our DFT code's match a calculation with all the electrons."}, "notes": ["Sites are numbered by element in the order of the structure's list, and are given only where an element's atoms differ by 0.05 e or more.", "A Bader charge is not an oxidation state: in a salt it's usually smaller, and in an alloy it also counts how the atoms share the space.", "Our own script averages the atoms' charges, and gives any maximum of the density on a bond between two like atoms of a non-metal or metalloid to those atoms.", "Electrons between the atoms, as in an electride, count as an atom's unless the density has a maximum there.", "The values leave out spin–orbit coupling."], "values": {"mean_charges_e": {"Sc": 1.64, "Hf": 1.9, "Ir": -0.6}, "charges_of_unlike_sites_e": {"Ir1": -0.56, "Ir2": -0.62, "Ir3": -0.62, "Ir4": -0.59}, "mean_basin_volumes_Å3": {"Sc": 8.7, "Hf": 10.8, "Ir": 16.9}}, "structure": {"cell": {"a": 3.936, "c": 11.794}, "sites": [["Sc", "1a", 0, 0, 0], ["Hf", "2g", 0, 0, 0.3321], ["Ir", "1c", 0.5, 0.5, 0], ["Ir", "2e", 0, 0.5, 0.5], ["Ir", "2h", 0.5, 0.5, 0.3332], ["Ir", "4i", 0, 0.5, 0.1663]], "relaxed_in": "r²SCAN", "starting_structure": "a guess, made by putting other elements into another crystal's structure, and relaxing or resizing it with learned potentials"}, "ground_state": {"method": "r²SCAN", "program": "our DFT code", "energy_above_hull_meV_per_atom": 9, "magnetic_order": "none"}, "run_times": {"this_property": ["Our DFT code, r²SCAN single point with Bader charges (12 atoms, 486 k-points): 39 s on 4 vCPUs (AMD EPYC)."]}}